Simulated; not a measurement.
{"material": "Pnma Cd₂GeAs₄(100) on R-3m Sb₂Te₃(0001)", "family": "junctions of semiconductors and insulators", "design": {"substrate": "Sb2Te3", "film": "Cd2GeAs4", "fit": 1}, "method": "One abrupt interface between two stoichiometric slabs in vacuum, at 0 K, with the film strained to the substrate. Indices are on the axes of each space group's standard setting. Each crystal was relaxed beforehand in r²SCAN+rVV10 in VASP. The learned potential PET-MAD ranked its faces and endings, and with D3 chose the arrangement, and but for magnetic metals and some other magnets set the film's thinning and inner displacements and each slab's far face, which DFT holds as they are. r²SCAN+rVV10 in our DFT code (PAW, 480 eV, dipole correction) relaxed up to 6 Å on each side of the interface, and the same atoms of each slab alone, for up to three pairs of endings. The values are those of the pair with the highest work of separation less the cost of its two cuts, which is the potential's less what the bare slabs gain in DFT. Band edges are those of the unstrained bulk crystals in HSE06, plus any spin–orbit shift, lined up by the atoms' potentials in each slab's middle, and followed to the interface along any field there. The spin–orbit shifts of Sb₂Te₃ are HSE06's own, on that build. They're how far the whole zone's edges move, against the mean potential, when the coupling is turned on. The spin–orbit shifts of Cd₂GeAs₄ are from r²SCAN in VASP.", "check_against_measurements": {"summary": "The valence offsets were compared with published measurements on 103 pairs, whatever face was measured, and the conduction offsets on 40, many of them derived from measured gaps. They were 0.91 and 0.93 eV off (root mean square). Half of the valence offsets were within 0.38 eV, but 19 missed by over 1 eV, and the worst by 3.9 eV. Sorted afterwards, those with a face that is said to be made neutral by a partly filled plane, or with a warning of a field, did no better than predicting no change, and those with a gap of over 6 eV were about 1.2 eV off. The work and the dipole are unchecked. About a fifth of the library was added after this comparison: most of its magnets, ordered alloys and semimetals, every crystal of over 24 atoms, and those with Pr, Nd or a noble gas.", "properties": {"valence offset": {"bar": "missed, with a mean error in a change of 0.92 eV, against a bar of 0.35 and 1.76 for predicting no change", "least_change_taken_as_resolved": "0.95 eV"}, "conduction offset": {"bar": "missed, with a mean error in a change of 0.70 eV, against a bar of 0.35 and 1.42 for predicting no change", "least_change_taken_as_resolved": "0.95 eV"}}}, "known_limit": "Our DFT code often warns that a k-mesh, which is shifted off Γ, lacks the crystal's symmetry. For 107 bulk crystals with that warning, the HSE06 gaps were within 0.1 eV of VASP's. Its effect on the slabs is untested.", "warnings": ["Only those faces of Cd₂GeAs₄ that have small cells were tried, so it may have one of lower energy.", "Nothing tests how far the two crystals would react in time, or whether this interface could be grown. Other faces, endings or oxygen contents can give very different values."], "caution": "Some of these results are doubtful; see the notes after them.", "substrate": {"formula": "Sb2Te3", "space_group": "R-3m", "lattice_lengths_A": [4.282, 4.282, 31.137], "face": "(0001)", "cells_in_the_ending": 1, "outer_planes_before_relaxing": "Te, Sb at 1.7 Å", "on_the_relaxed_bare_face": "each element's outermost atom lies at a depth of 0.0 Å for Te and 1.7 Å for Sb", "hse06_gap_eV": null, "r2scan_rvv10_gap_without_spin_orbit_coupling_eV": 0.32, "spin_orbit_coupling_included": true, "bare_ionisation_energy_eV": null, "bare_electron_affinity_eV": null}, "film": {"formula": "Cd2GeAs4", "space_group": "Pnma", "lattice_lengths_A": [7.23, 7.416, 12.73], "face": "(100)", "cells_in_the_ending": 1, "outer_planes_before_relaxing": "Cd₂GeAs₂, As₂ at 0.5 Å, GeAs₂ at 1.2 Å, Cd₂As₂ at 1.5 Å", "on_the_relaxed_bare_face": "each element's outermost atom lies at a depth of 0.0 Å for As, 0.3 Å for Ge and 1.0 Å for Cd", "note": "The lattice lengths are the unstrained crystal's, and the bare levels the strained film's.", "hse06_gap_eV": 0.73, "r2scan_rvv10_gap_without_spin_orbit_coupling_eV": 0.57, "spin_orbit_coupling_included": true, "bare_ionisation_energy_eV": 5.09, "bare_electron_affinity_eV": 4.36}, "fit": "1 cell of Cd₂GeAs₄(100) on 6 of Sb₂Te₃(0001), with [010] along [10-10], in 95.3 Å² and 188 atoms; the film is strained by +0.9% and +0.0% in the plane and −0.1% along its normal", "values": {"valence_offset_eV": null, "conduction_offset_eV": null, "work_of_separation_J_per_m2": 0.35, "shortest_distance_across_A": 2.7, "interface_dipole_eV": 0.5, "alignment": null}, "standard_errors": {"valence_offset_eV": null, "conduction_offset_eV": null, "interface_dipole_eV": 0.2}, "definitions": {"valence_offset_eV": "The film's valence edge less the substrate's.", "conduction_offset_eV": "The film's conduction edge less the substrate's.", "work_of_separation_J_per_m2": "The energy to part the interface into two relaxed slabs, with the film still strained.", "shortest_distance_across_A": "The shortest distance between an atom of the substrate and one of the film.", "interface_dipole_eV": "How far joining raises the film's levels against the substrate's, from where a common vacuum level puts them.", "standard_errors": "Rough allowances for tied endings, a field in a slab, charge in r²SCAN's bands or a semimetal's gap on the k-mesh. They aren't statistical, and leave out the method's own error."}, "search": ["the learned potential PET-MAD, with D3's dispersion, relaxed 32 placings, and has a work of separation of 0.44 J/m² for this one", "Sb₂Te₃ ends, before relaxing and in one cell of its face, in Te, Sb at 1.7 Å", "Cd₂GeAs₄ ends, before relaxing and in one cell of its face, in Cd₂GeAs₂, As₂ at 0.5 Å, GeAs₂ at 1.2 Å, Cd₂As₂ at 1.5 Å"], "other_endings": [], "bonding": "shortest distance across 2.70 Å (As–Te, the film's atom first); contacts within 1.17 times their covalent radii and 0.7 Å of both atoms' shortest: As–Te 1.0 per nm² at 2.70 Å, Ge–Te 1.0 per nm² at 2.76 Å, Cd–Te 2.1 per nm² at 3.12–3.27 Å", "structure": {"cell_A": [[0.0, 7.417, 0.0], [-12.846, 0.0, 0.0], [0.0, 0.0, 67.2]], "symbols": "Te Sb Te Sb Te Te Sb Te Sb Te Te Sb Te Sb Te Te Sb Te Sb Te Te Sb Te Sb Te Te Sb Te Sb Te Te Sb Te Sb Te Te Sb Te Sb Te Te Sb Te Sb Te Te Sb Te Sb Te Te Sb Te Sb Te Te Sb Te Sb Te Te Sb Te Sb Te Te Sb Te Sb Te Te Sb Te Sb Te Te Sb Te Sb Te Te Sb Te Sb Te Te Sb Te Sb Te As As Cd Cd Ge As As As As Ge Cd Cd As As As As Cd Cd Ge As As As As Ge Cd Cd As As As As Cd Cd Ge As As As As Ge Cd Cd As As As As Cd Cd Ge As As As As Ge Cd Cd As As As As Cd Cd Ge As As As As Ge Cd Cd As As As As Cd Cd Ge As As As As Ge Cd Cd As As As As Cd Cd Ge As As As As Ge Cd Cd As As", "substrate_atoms": 90, "positions_from_the_learned_potential_A": [[-8.56, 0.0, 6.57], [-6.42, 1.24, 8.27], [-8.56, 2.47, 10.24], [-6.42, 3.71, 12.2], [-6.42, 1.24, 13.91], [-8.56, 2.47, 16.93], [-8.56, 0.0, 18.64], [-6.42, 1.24, 20.61], [-8.56, 2.47, 22.58], [-6.42, 3.71, 24.28], [-6.42, 1.24, 27.31], [-8.56, 2.47, 29.01], [-8.55, 7.39, 31.06], [-6.43, 1.26, 33.0], [-8.64, 2.46, 34.83], [-10.7, 3.71, 6.57], [-8.56, 4.95, 8.27], [-10.7, 6.18, 10.24], [-8.56, 7.42, 12.2], [-8.56, 4.94, 13.91], [-10.71, 6.18, 16.93], [-10.71, 3.71, 18.64], [-8.56, 4.94, 20.61], [-10.71, 6.18, 22.58], [-8.56, 7.42, 24.28], [-8.56, 4.94, 27.31], [-10.71, 6.18, 29.01], [-10.71, 3.74, 31.01], [-8.57, 4.99, 32.95], [-10.75, 6.16, 34.59], [-4.28, 0.0, 6.57], [-2.14, 1.24, 8.27], [-4.28, 2.47, 10.24], [-2.14, 3.71, 12.2], [-2.14, 1.24, 13.91], [-4.28, 2.47, 16.93], [-4.28, 0.0, 18.64], [-2.14, 1.24, 20.61], [-4.28, 2.47, 22.58], [-2.14, 3.71, 24.28], [-2.14, 1.24, 27.31], [-4.28, 2.47, 29.01], [-4.33, 0.0, 31.07], [-2.1, 1.32, 32.98], [-4.33, 2.47, 34.83], [-6.42, 3.71, 6.57], [-4.28, 4.95, 8.27], [-6.42, 6.18, 10.24], [-4.28, 7.42, 12.2], [-4.28, 4.94, 13.91], [-6.42, 6.18, 16.93], [-6.42, 3.71, 18.64], [-4.28, 4.94, 20.61], [-6.42, 6.18, 22.58], [-4.28, 7.42, 24.28], [-4.28, 4.94, 27.31], [-6.42, 6.18, 29.01], [-6.39, 3.72, 31.02], [-4.3, 5.02, 32.92], [-6.35, 6.18, 34.63], [-12.84, 0.0, 6.57], [-10.7, 1.24, 8.27], [-12.84, 2.47, 10.24], [-10.71, 3.71, 12.2], [-10.71, 1.24, 13.91], [-12.85, 2.47, 16.93], [-12.85, 0.0, 18.64], [-10.71, 1.24, 20.61], [-0.0, 2.47, 22.58], [-10.71, 3.71, 24.28], [-10.71, 1.24, 27.31], [-12.85, 2.47, 29.01], [-0.02, 0.04, 31.04], [-10.77, 1.16, 32.97], [-0.0, 2.48, 34.66], [-2.14, 3.71, 6.57], [-12.84, 4.95, 8.27], [-2.14, 6.18, 10.24], [-0.0, 7.42, 12.2], [-0.0, 4.94, 13.91], [-2.14, 6.18, 16.93], [-2.14, 3.71, 18.64], [-0.0, 4.94, 20.61], [-2.14, 6.18, 22.58], [-0.0, 7.42, 24.28], [-12.85, 4.94, 27.31], [-2.14, 6.18, 29.01], [-2.14, 3.66, 30.97], [-12.76, 4.84, 32.9], [-2.1, 6.19, 34.72], [-10.39, 2.49, 60.35], [-3.3, 2.49, 60.63], [-1.3, 4.01, 59.71], [-1.31, 0.96, 59.72], [-10.32, 6.19, 60.45], [-7.1, 0.56, 60.02], [-7.11, 4.42, 60.02], [-11.56, 0.63, 59.27], [-11.55, 4.34, 59.27], [-8.25, 2.49, 59.07], [-4.62, 4.23, 59.0], [-4.61, 0.75, 59.01], [-2.6, 6.19, 58.88], [-8.27, 6.2, 58.85], [-1.93, 2.51, 56.78], [-8.89, 2.46, 56.69], [-10.99, 4.22, 56.69], [-11.07, 0.8, 56.69], [-1.94, 6.19, 56.57], [-5.16, 0.56, 56.34], [-5.21, 4.41, 56.32], [-0.74, 0.72, 55.68], [-0.67, 4.28, 55.68], [-3.98, 2.5, 55.42], [-7.74, 4.47, 55.33], [-7.64, 0.49, 55.33], [-9.82, 6.25, 55.32], [-3.96, 6.18, 55.18], [-10.38, 2.48, 53.2], [-3.4, 2.54, 53.06], [-1.22, 4.2, 53.06], [-1.32, 0.76, 53.05], [-10.41, 6.21, 52.97], [-7.09, 0.57, 52.7], [-7.16, 4.43, 52.71], [-11.66, 0.71, 52.08], [-11.59, 4.26, 52.05], [-8.34, 2.48, 51.8], [-4.68, 4.49, 51.71], [-4.58, 0.51, 51.73], [-2.5, 6.15, 51.71], [-8.36, 6.22, 51.56], [-1.94, 2.51, 49.6], [-8.92, 2.44, 49.45], [-11.0, 4.22, 49.43], [-11.1, 0.78, 49.45], [-1.91, 6.19, 49.36], [-5.16, 0.55, 49.11], [-5.23, 4.41, 49.08], [-0.74, 0.72, 48.45], [-0.67, 4.28, 48.46], [-3.98, 2.5, 48.19], [-7.74, 4.47, 48.11], [-7.64, 0.49, 48.1], [-9.82, 6.25, 48.1], [-3.96, 6.18, 47.96], [-10.38, 2.48, 45.98], [-3.4, 2.54, 45.84], [-1.22, 4.2, 45.83], [-1.32, 0.76, 45.83], [-10.41, 6.21, 45.74], [-7.09, 0.57, 45.48], [-7.16, 4.43, 45.49], [-11.66, 0.71, 44.85], [-11.59, 4.26, 44.83], [-8.34, 2.48, 44.58], [-4.68, 4.49, 44.49], [-4.58, 0.51, 44.51], [-2.5, 6.15, 44.49], [-8.36, 6.22, 44.34], [-1.94, 2.51, 42.37], [-8.92, 2.44, 42.23], [-11.0, 4.22, 42.2], [-11.1, 0.78, 42.23], [-1.91, 6.19, 42.13], [-5.16, 0.55, 41.88], [-5.23, 4.41, 41.86], [-0.73, 0.71, 41.24], [-0.68, 4.28, 41.24], [-3.97, 2.5, 41.0], [-7.74, 4.47, 40.92], [-7.66, 0.46, 40.93], [-9.84, 6.23, 40.91], [-3.96, 6.18, 40.73], [-10.69, 2.47, 38.76], [-3.33, 2.5, 38.68], [-1.27, 4.29, 38.61], [-1.29, 0.69, 38.61], [-10.58, 6.2, 38.59], [-7.2, 0.57, 38.29], [-7.24, 4.41, 38.28], [-11.72, 0.65, 37.49], [-11.7, 4.31, 37.49], [-8.53, 2.48, 37.57], [-4.8, 4.32, 37.29], [-4.76, 0.67, 37.25], [-2.87, 6.19, 37.27], [-8.52, 6.22, 37.22]], "relaxed_positions_A": [[-8.56, 0.0, 6.57], [-6.42, 1.24, 8.27], [-8.56, 2.47, 10.24], [-6.42, 3.71, 12.2], [-6.42, 1.24, 13.91], [-8.56, 2.47, 16.93], [-8.56, 0.0, 18.64], [-6.42, 1.24, 20.61], [-8.56, 2.47, 22.58], [-6.42, 3.71, 24.28], [-6.42, 1.24, 27.31], [-8.56, 2.47, 29.01], [-8.54, 7.39, 31.02], [-6.41, 1.25, 33.01], [-8.63, 2.46, 34.83], [-10.7, 3.71, 6.57], [-8.56, 4.95, 8.27], [-10.7, 6.18, 10.24], [-8.56, 7.42, 12.2], [-8.56, 4.94, 13.91], [-10.71, 6.18, 16.93], [-10.71, 3.71, 18.64], [-8.56, 4.94, 20.61], [-10.71, 6.18, 22.58], [-8.56, 7.42, 24.28], [-8.56, 4.94, 27.31], [-10.71, 6.18, 29.01], [-10.69, 3.71, 30.98], [-8.58, 4.95, 32.94], [-10.74, 6.14, 34.6], [-4.28, 0.0, 6.57], [-2.14, 1.24, 8.27], [-4.28, 2.47, 10.24], [-2.14, 3.71, 12.2], [-2.14, 1.24, 13.91], [-4.28, 2.47, 16.93], [-4.28, 0.0, 18.64], [-2.14, 1.24, 20.61], [-4.28, 2.47, 22.58], [-2.14, 3.71, 24.28], [-2.14, 1.24, 27.31], [-4.28, 2.47, 29.01], [-4.31, -0.0, 31.05], [-2.09, 1.27, 33.02], [-4.32, 2.45, 34.82], [-6.42, 3.71, 6.57], [-4.28, 4.95, 8.27], [-6.42, 6.18, 10.24], [-4.28, 7.42, 12.2], [-4.28, 4.94, 13.91], [-6.42, 6.18, 16.93], [-6.42, 3.71, 18.64], [-4.28, 4.94, 20.61], [-6.42, 6.18, 22.58], [-4.28, 7.42, 24.28], [-4.28, 4.94, 27.31], [-6.42, 6.18, 29.01], [-6.39, 3.7, 31.01], [-4.29, 5.03, 32.92], [-6.37, 6.16, 34.64], [-12.84, 0.0, 6.57], [-10.7, 1.24, 8.27], [-12.84, 2.47, 10.24], [-10.71, 3.71, 12.2], [-10.71, 1.24, 13.91], [-12.85, 2.47, 16.93], [-12.85, 0.0, 18.64], [-10.71, 1.24, 20.61], [0.0, 2.47, 22.58], [-10.71, 3.71, 24.28], [-10.71, 1.24, 27.31], [-12.85, 2.47, 29.01], [-0.02, 0.03, 31.03], [-10.74, 1.17, 32.97], [0.01, 2.47, 34.66], [-2.14, 3.71, 6.57], [-12.84, 4.95, 8.27], [-2.14, 6.18, 10.24], [0.0, 7.42, 12.2], [0.0, 4.94, 13.91], [-2.14, 6.18, 16.93], [-2.14, 3.71, 18.64], [0.0, 4.94, 20.61], [-2.14, 6.18, 22.58], [0.0, 7.42, 24.28], [-12.85, 4.94, 27.31], [-2.14, 6.18, 29.01], [-2.14, 3.66, 30.96], [-12.79, 4.86, 32.92], [-2.1, 6.16, 34.77], [-10.4, 2.49, 60.41], [-3.3, 2.5, 60.69], [-1.31, 4.01, 59.77], [-1.32, 0.96, 59.79], [-10.33, 6.19, 60.51], [-7.11, 0.57, 60.08], [-7.12, 4.42, 60.08], [-11.57, 0.63, 59.34], [-11.56, 4.34, 59.33], [-8.26, 2.49, 59.13], [-4.63, 4.23, 59.06], [-4.62, 0.76, 59.08], [-2.61, 6.2, 58.94], [-8.28, 6.21, 58.91], [-1.93, 2.52, 56.84], [-8.9, 2.46, 56.75], [-11.0, 4.22, 56.75], [-11.08, 0.8, 56.75], [-1.95, 6.19, 56.64], [-5.17, 0.57, 56.4], [-5.22, 4.41, 56.39], [-0.75, 0.72, 55.74], [-0.68, 4.28, 55.75], [-3.99, 2.5, 55.48], [-7.75, 4.47, 55.4], [-7.65, 0.49, 55.39], [-9.83, 6.25, 55.38], [-3.97, 6.18, 55.24], [-10.39, 2.48, 53.27], [-3.41, 2.55, 53.13], [-1.23, 4.21, 53.12], [-1.33, 0.77, 53.11], [-10.42, 6.21, 53.03], [-7.1, 0.57, 52.76], [-7.17, 4.43, 52.77], [-11.66, 0.71, 52.14], [-11.59, 4.27, 52.12], [-8.34, 2.49, 51.87], [-4.68, 4.5, 51.78], [-4.59, 0.52, 51.8], [-2.51, 6.16, 51.77], [-8.37, 6.23, 51.63], [-1.95, 2.52, 49.66], [-8.93, 2.44, 49.51], [-11.01, 4.22, 49.49], [-11.11, 0.79, 49.51], [-1.92, 6.19, 49.42], [-5.17, 0.56, 49.17], [-5.24, 4.41, 49.15], [-0.75, 0.72, 48.52], [-0.68, 4.28, 48.52], [-3.99, 2.5, 48.26], [-7.75, 4.47, 48.18], [-7.65, 0.49, 48.17], [-9.83, 6.25, 48.16], [-3.97, 6.18, 48.02], [-10.39, 2.48, 46.05], [-3.41, 2.55, 45.9], [-1.23, 4.21, 45.9], [-1.33, 0.77, 45.89], [-10.42, 6.21, 45.81], [-7.1, 0.57, 45.54], [-7.17, 4.43, 45.55], [-11.66, 0.71, 44.92], [-11.59, 4.27, 44.89], [-8.34, 2.49, 44.64], [-4.68, 4.5, 44.55], [-4.59, 0.52, 44.58], [-2.51, 6.16, 44.55], [-8.37, 6.23, 44.41], [-1.95, 2.52, 42.44], [-8.93, 2.44, 42.29], [-11.01, 4.22, 42.27], [-11.11, 0.79, 42.29], [-1.92, 6.19, 42.2], [-5.17, 0.56, 41.95], [-5.24, 4.41, 41.93], [-0.75, 0.73, 41.3], [-0.69, 4.27, 41.3], [-3.98, 2.5, 41.04], [-7.76, 4.51, 41.0], [-7.68, 0.43, 41.02], [-9.9, 6.23, 40.92], [-3.98, 6.18, 40.8], [-10.72, 2.49, 38.8], [-3.35, 2.5, 38.71], [-1.27, 4.28, 38.66], [-1.28, 0.7, 38.66], [-10.6, 6.21, 38.59], [-7.23, 0.58, 38.36], [-7.26, 4.43, 38.34], [-11.74, 0.68, 37.51], [-11.72, 4.3, 37.5], [-8.55, 2.49, 37.59], [-4.8, 4.37, 37.43], [-4.79, 0.66, 37.34], [-2.89, 6.22, 37.35], [-8.5, 6.23, 37.24]], "largest_force_eV_per_A": 0.029}, "notes_on_the_results": {"warnings": ["Over the whole zone, and with spin–orbit coupling, HSE06 leaves Sb₂Te₃ next to no gap, so it has no band edges to line up.", "The slab of Cd₂GeAs₄ carries a field. The values are less sure for that.", "Alone, the slab of Cd₂GeAs₄ has states deep in its gap, as a face that isn't fully reconstructed does. Its bare levels, the dipole and the work may therefore be far from a real surface's, and so may the line-up where the crystals hardly bond.", "The comparison with measurements had no search of the whole zone, and took every spin–orbit shift from r²SCAN, so it doesn't test how the edges of Cd₂GeAs₄ are found here."], "why_null": "Values of hse06_gap_eV, bare_ionisation_energy_eV, bare_electron_affinity_eV, valence_offset_eV, conduction_offset_eV and alignment that aren't known to be sound are left out."}, "run_times": ["structure search with the learned potential PET-MAD and D3 (188 atoms): 208 s on 16 vCPUs (Intel Xeon).", "r²SCAN+rVV10 potentials and edges of a bulk crystal in our DFT code, 2 runs (5 to 28 atoms): 5 to 20 s each on 16 vCPUs (AMD EPYC).", "HSE06 band edges of a bulk crystal in our DFT code (5 atoms): 10 s on 16 vCPUs (AMD EPYC).", "HSE06 band edges of a bulk crystal in our DFT code (28 atoms): 53 s on 60 vCPUs (AMD EPYC).", "r²SCAN+rVV10 relaxation of a slab in our DFT code, 3 runs (90 to 188 atoms): 231 to 1,730 s each on 16 vCPUs (Intel Xeon).", "r²SCAN+rVV10 single point of a slab in our DFT code, 3 runs (90 to 188 atoms): 174 to 841 s each on 16 vCPUs (Intel Xeon).", "HSE06 band edges of Sb₂Te₃, at listed points and over the zone, in our DFT code (5 atoms): 10 s on 16 vCPUs (AMD EPYC).", "HSE06 band edges of Sb₂Te₃ over the zone, without and with spin–orbit coupling, each started from r²SCAN, in our DFT code (5 atoms): 398 s on 16 vCPUs (Intel Xeon).", "HSE06 band edges of Cd₂GeAs₄, at listed points and over the zone, in our DFT code (28 atoms): 30 s on 16 vCPUs (AMD EPYC)."]}